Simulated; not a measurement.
{"material": "Fd-3m ScNi₂(100) on I4/mmm Ba₂ZrO₄(001)", "family": "metals on semiconductors and insulators", "design": {"substrate": "Ba2ZrO4", "film": "ScNi2", "fit": 1}, "method": "One abrupt interface between two stoichiometric slabs in vacuum, at 0 K, with the film strained to the substrate. Indices are on the axes of each space group's standard setting. Each crystal was relaxed beforehand in r²SCAN+rVV10 in VASP. The learned potential PET-MAD ranked its faces and endings, and with D3 chose the arrangement, and but for magnetic metals and some other magnets set the film's thinning and inner displacements and each slab's far face, which DFT holds as they are. r²SCAN+rVV10 in our DFT code (PAW, 480 eV, dipole correction) relaxed up to 6 Å on each side of the interface, and the same atoms of each slab alone, for up to three pairs of endings. The values are those of the pair with the highest work of separation less the cost of its two cuts, which is the potential's less what the bare slabs gain in DFT. Band edges are those of the unstrained bulk crystals in HSE06, plus any spin–orbit shift from r²SCAN in VASP, lined up by the atoms' potentials in each slab's middle, and followed to the interface along any field there.", "check_against_measurements": {"summary": "The barriers were compared with published measurements on 249 pairs, whatever face was measured and with a pair's two barriers related by its measured gap, and were 0.45 eV off for electrons and 0.53 for holes (root mean square), with the largest misses on wide gaps. Their differences between two substrates under one metal beat predicting none, though for electrons only narrowly without the gaps of over 5 eV, but those between two metals on one substrate didn't: they were 0.44 eV off against 0.38, though 70% of those measured at 0.2 eV or more had the right sign. The works were compared with those of 62 pairs, mostly from liquid drops on ceramics or glass and then raised by 28% (the median by which the solid metals' calculated surface energies exceed their liquids' measured surface tensions), and were 0.76 J/m² too high on average, most of all on nitrides, SiC and diamond, and their differences were worse than predicting none (1.04 against 0.54 J/m²). The dipole is unchecked. Where two metals' barriers were calculated to differ by 0.65 eV or more, the measured difference was typically a third of that, so a ranking of metals is the calculation's, and may not hold in real contacts. The 25 electron barriers that were calculated at 0.6 eV or less, with 1.5 eV or more for holes, were 0.5 eV too low on average. About a fifth of the library was added after this comparison: most of its magnets, ordered alloys and semimetals, every crystal of over 24 atoms, and those with Pr, Nd or a noble gas. Eleven electron barriers with those metals, seven of them Cr's, were then 0.77 eV off, or 0.43 without Cr on BN, which was 2.2 eV too low. Three more were stopped unfinished.", "properties": {"electron barrier": {"bar": "missed, with an error in a change of substrate of 0.63 eV, against a bar of 0.40 and 1.31 for predicting no change", "least_change_taken_as_resolved": "0.65 eV"}, "hole barrier": {"bar": "missed, with an error in a change of substrate of 0.80 eV, against a bar of 0.40 and 1.71 for predicting no change", "least_change_taken_as_resolved": "0.8 eV"}}, "failed": {"a barrier's change between two metals on one substrate": "an error of 0.44 eV, against a bar of 0.40 and 0.38 for predicting no change", "work of separation": "an error in a change of 1.04 J/m², against a bar of 0.45 and 0.54 for predicting no change"}}, "known_limit": "Against measurements of liquid metals on crystals with a gap, this method's works of separation did worse than predicting no change. They are those of ideal, clean faces, and can be many times the measured ones, above all on diamond, SiC and nitrides. Our DFT code often warns that a k-mesh, which is shifted off Γ, lacks the crystal's symmetry. For 107 bulk crystals with that warning, the HSE06 gaps were within 0.1 eV of VASP's. Its effect on the slabs is untested.", "warnings": ["Nothing tests how far the two crystals would react in time, or whether this interface could be grown. Other faces, endings or oxygen contents can give very different values."], "caution": "Some of these results are doubtful; see the notes after them.", "substrate": {"formula": "Ba2ZrO4", "space_group": "I4/mmm", "lattice_lengths_A": [4.182, 4.182, 13.431], "face": "(001)", "cells_in_the_ending": 1, "outer_planes_before_relaxing": "BaO, ZrO₂ at 2.1 Å", "on_the_relaxed_bare_face": "each element's outermost atom lies at a depth of 0.0 Å for O, 0.1 Å for Ba and 2.1 Å for Zr", "hse06_gap_eV": 4.61, "r2scan_rvv10_gap_without_spin_orbit_coupling_eV": 3.61, "spin_orbit_coupling_included": true, "bare_ionisation_energy_eV": 4.77, "bare_electron_affinity_eV": 0.16}, "film": {"formula": "ScNi2", "space_group": "Fd-3m", "lattice_lengths_A": [6.838, 6.838, 6.838], "face": "(100)", "cells_in_the_ending": 1, "outer_planes_before_relaxing": "Sc, Ni₂ at 0.9 Å, Sc at 1.7 Å, Ni₂ at 2.6 Å", "on_the_relaxed_bare_face": "each element's outermost atom lies at a depth of 0.0 Å for Sc and 0.8 Å for Ni", "note": "The lattice lengths are the unstrained crystal's, and the bare levels the strained film's.", "bare_work_function_eV": 3.24}, "fit": "4 cells of ScNi₂(100) on 5 of Ba₂ZrO₄(001), with [01-1] along [2-10], in 87.4 Å² and 189 atoms; the film is strained by −3.3% and −3.3% in the plane and +3.5% along its normal", "values": {"electron_barrier_eV": 0.4, "hole_barrier_eV": 4.21, "work_of_separation_J_per_m2": 1.57, "shortest_distance_across_A": 2.01, "interface_dipole_eV": 2.68}, "standard_errors": {}, "definitions": {"electron_barrier_eV": "The substrate's conduction edge less the Fermi level.", "hole_barrier_eV": "The Fermi level less the substrate's valence edge.", "work_of_separation_J_per_m2": "The energy to part the interface into two relaxed slabs, with the film still strained.", "shortest_distance_across_A": "The shortest distance between an atom of the substrate and one of the film.", "interface_dipole_eV": "How far joining raises the film's levels against the substrate's, from where a common vacuum level puts them."}, "search": ["the learned potential PET-MAD, with D3's dispersion, relaxed 30 placings of 3 pairs of endings, and has a work of separation of 1.75 J/m² for this one", "Ba₂ZrO₄ ends, before relaxing and in one cell of its face, in BaO, ZrO₂ at 2.1 Å", "ScNi₂ ends, before relaxing and in one cell of its face, in Sc, Ni₂ at 0.9 Å, Sc at 1.7 Å, Ni₂ at 2.6 Å"], "other_endings": ["in the same DFT with ScNi₂ ending in Ni, Sc at 0.9 Å, Ni₂ at 1.7 Å, Sc at 2.6 Å (the cut goes through a plane of Ni₂, and leaves it partly filled, with Ni), which ranks 0.35 J/m² behind: electron barrier 0.49 eV, hole barrier 4.12 eV, dipole +3.19 eV and work of separation 1.49 J/m², with a bare work function of 3.85 eV for ScNi₂ and Ni–O nearest across (its joined cell's furthest atom, of Ni, moved 2.35 Å; less sure, for a field in a slab, a rearranged joined cell and a rearranged bare slab)", "in the same DFT with ScNi₂ ending in Ni₂, Sc at 0.9 Å, Ni₂ at 1.7 Å, Sc at 2.6 Å, which ranks 0.37 J/m² behind: electron barrier 1.09 eV, hole barrier 3.52 eV, dipole +3.16 eV and work of separation 1.17 J/m², with a bare work function of 4.42 eV for ScNi₂ and Ni–O nearest across (its joined cell's furthest atom, of Sc, moved 0.96 Å)"], "bonding": "shortest distance across 2.01 Å (Sc–O, the film's atom first); contacts within 1.17 times their covalent radii and 0.7 Å of both atoms' shortest: Sc–O 4.6 per nm² at 2.01–2.05 Å, Ni–Ba 9.2 per nm² at 3.37–3.63 Å, Sc–Ba 2.3 per nm² at 4.01–4.02 Å", "structure": {"cell_A": [[4.182, 8.363, 0.0], [-8.363, 4.182, 0.0], [0.0, 0.0, 44.8]], "symbols": "O Ba Zr O O Ba O O Ba Zr O O Ba O O Ba Zr O O Ba O O Ba Zr O O Ba O O Ba Zr O O Ba O O Ba Zr O O Ba O O Ba Zr O O Ba O O Ba Zr O O Ba O O Ba Zr O O Ba O O Ba Zr O O Ba O O Ba Zr O O Ba O O Ba Zr O O Ba O O Ba Zr O O Ba O O Ba Zr O O Ba O O Ba Zr O O Ba O Ni Ni Sc Ni Ni Sc Ni Ni Sc Ni Ni Sc Ni Ni Sc Ni Ni Sc Ni Ni Sc Ni Ni Sc Ni Ni Sc Ni Ni Sc Ni Ni Sc Ni Ni Sc Ni Ni Sc Ni Ni Sc Ni Ni Sc Ni Ni Sc Ni Ni Sc Ni Ni Sc Ni Ni Sc Ni Ni Sc Ni Ni Sc Ni Ni Sc Ni Ni Sc Ni Ni Sc Ni Ni Sc Ni Ni Sc Ni Ni Sc Ni Ni Sc", "substrate_atoms": 105, "positions_from_the_learned_potential_A": [[-4.19, 4.19, 6.82], [-2.09, 6.28, 6.94], [-4.18, 4.18, 8.89], [-2.1, 4.18, 8.89], [-4.19, 6.27, 8.89], [-2.09, 6.27, 10.9], [-4.19, 4.19, 11.04], [-2.09, 6.27, 13.5], [-4.18, 4.18, 13.64], [-2.09, 6.27, 15.62], [-4.18, 6.27, 15.62], [-2.09, 4.18, 15.62], [-4.18, 4.18, 17.6], [-2.09, 6.27, 17.74], [-4.16, 4.12, 20.28], [-2.09, 6.28, 20.32], [-4.15, 4.18, 22.32], [-2.08, 4.18, 22.45], [-4.19, 6.25, 22.24], [-2.1, 6.47, 24.42], [-4.04, 4.39, 24.55], [-4.19, 8.37, 6.82], [-2.09, 10.46, 6.94], [-4.18, 8.37, 8.89], [-2.1, 8.36, 8.89], [-4.19, 10.46, 8.89], [-2.09, 10.45, 10.9], [-4.19, 8.37, 11.04], [-2.09, 10.45, 13.5], [-4.18, 8.36, 13.64], [-2.09, 10.45, 15.62], [-4.18, 10.45, 15.62], [-2.09, 8.36, 15.62], [-4.18, 8.36, 17.6], [-2.09, 10.45, 17.74], [-4.18, 8.35, 20.14], [-2.09, 10.44, 20.32], [-4.18, 8.36, 22.26], [-2.07, 8.35, 22.25], [-4.17, 10.47, 22.23], [-2.26, 10.45, 24.28], [-4.18, 8.36, 24.25], [4.17, 8.37, 6.82], [-6.27, 6.28, 6.94], [-0.0, 0.0, 8.89], [-6.28, 4.18, 8.89], [-0.01, 2.09, 8.89], [-6.28, 6.27, 10.9], [-0.01, 0.01, 11.04], [-6.27, 6.27, 13.5], [0.0, 0.0, 13.64], [-6.27, 6.27, 15.62], [0.0, 2.09, 15.62], [-6.27, 4.18, 15.62], [0.0, 0.0, 17.6], [-6.27, 6.27, 17.74], [-0.02, 0.04, 20.27], [-6.27, 6.28, 20.32], [4.15, 8.36, 22.32], [-6.27, 4.18, 22.46], [-0.01, 2.07, 22.39], [-6.1, 6.27, 24.27], [4.04, 8.14, 24.55], [-0.01, 4.19, 6.82], [2.09, 6.28, 6.94], [-0.0, 4.18, 8.89], [2.09, 4.18, 8.89], [-0.01, 6.27, 8.89], [2.09, 6.27, 10.9], [-0.01, 4.19, 11.04], [2.09, 6.27, 13.5], [0.0, 4.18, 13.64], [2.09, 6.27, 15.62], [-0.0, 6.27, 15.62], [2.09, 4.18, 15.62], [0.0, 4.18, 17.6], [2.09, 6.27, 17.74], [-0.07, 4.21, 20.3], [2.09, 6.26, 20.32], [-0.0, 4.16, 22.36], [2.07, 4.19, 22.25], [0.0, 6.27, 22.59], [2.08, 6.08, 24.42], [0.24, 3.91, 24.56], [-0.01, 8.37, 6.82], [-2.09, 2.09, 6.94], [-0.0, 8.37, 8.89], [2.09, 8.36, 8.89], [-0.01, 10.46, 8.89], [-2.09, 2.09, 10.9], [-0.01, 8.37, 11.04], [-2.09, 2.09, 13.5], [0.0, 8.36, 13.64], [-2.09, 2.09, 15.62], [0.0, 10.45, 15.62], [2.09, 8.36, 15.62], [0.0, 8.36, 17.6], [-2.09, 2.09, 17.74], [0.07, 8.32, 20.3], [-2.09, 2.09, 20.33], [0.0, 8.37, 22.36], [2.08, 8.35, 22.45], [-4.17, 2.1, 22.39], [-2.09, 2.09, 24.38], [-0.24, 8.61, 24.56], [0.51, 2.06, 37.98], [3.67, 8.37, 37.98], [-6.28, 4.16, 37.44], [-2.1, 9.91, 36.32], [-4.18, 10.95, 36.33], [-0.0, 1.03, 35.55], [-2.61, 11.48, 34.62], [-5.76, 5.2, 34.62], [3.13, 7.3, 33.76], [-7.32, 4.68, 32.87], [-5.23, 3.64, 32.87], [-3.13, 10.42, 31.98], [0.53, 2.13, 31.14], [3.72, 8.34, 31.12], [-6.28, 4.16, 30.2], [-2.06, 9.76, 29.33], [-4.03, 11.01, 29.26], [-0.04, 1.29, 28.72], [-2.16, 11.33, 27.55], [-6.21, 5.31, 27.57], [-4.36, 12.15, 26.52], [2.6, 6.24, 37.98], [1.58, 4.18, 37.98], [-4.19, 8.34, 37.44], [-4.19, 5.73, 36.32], [-6.27, 6.77, 36.33], [2.09, 5.21, 35.55], [-4.7, 7.3, 34.62], [-3.67, 9.38, 34.62], [1.04, 3.12, 33.76], [-5.23, 8.87, 32.87], [-3.14, 7.82, 32.87], [-5.24, 6.26, 31.98], [2.68, 6.25, 31.09], [1.56, 4.22, 31.11], [-4.19, 8.34, 30.2], [-4.34, 5.67, 29.26], [-6.31, 6.93, 29.32], [2.27, 5.34, 28.34], [-4.83, 7.31, 27.5], [-3.55, 9.35, 27.52], [0.39, 3.55, 26.54], [-3.67, 4.15, 37.98], [-0.51, 10.46, 37.98], [-2.1, 2.07, 37.44], [2.08, 7.82, 36.32], [0.0, 8.86, 36.33], [-4.18, 3.12, 35.55], [1.57, 9.39, 34.62], [-1.57, 3.11, 34.62], [-1.05, 9.39, 33.76], [-3.14, 2.59, 32.87], [-1.05, 1.55, 32.87], [1.04, 8.28, 32.01], [-3.72, 4.16, 31.12], [-0.54, 10.37, 31.14], [-2.1, 2.07, 30.44], [2.21, 7.83, 29.38], [0.07, 8.74, 29.38], [-4.16, 2.86, 28.71], [1.77, 9.35, 27.67], [-1.78, 3.16, 27.67], [-0.38, 8.96, 26.54], [-1.58, 8.33, 37.98], [-2.6, 6.27, 37.98], [-0.0, 6.25, 37.44], [-0.01, 3.64, 36.32], [-2.09, 4.68, 36.33], [-2.09, 7.3, 35.55], [-0.52, 5.21, 34.62], [0.52, 7.29, 34.62], [-3.14, 5.21, 33.76], [-1.05, 6.77, 32.87], [1.04, 5.73, 32.87], [-1.04, 4.22, 32.0], [-1.57, 8.28, 31.11], [-2.7, 6.25, 31.09], [-0.0, 6.25, 30.17], [-0.08, 3.76, 29.38], [-2.22, 4.68, 29.38], [-2.27, 7.16, 28.34], [-0.71, 5.37, 27.65], [0.7, 7.14, 27.65], [-3.99, 4.56, 26.53]], "relaxed_positions_A": [[-4.19, 4.19, 6.82], [-2.09, 6.28, 6.94], [-4.18, 4.18, 8.89], [-2.1, 4.18, 8.89], [-4.19, 6.27, 8.89], [-2.09, 6.27, 10.9], [-4.19, 4.19, 11.04], [-2.09, 6.27, 13.5], [-4.18, 4.18, 13.64], [-2.09, 6.27, 15.62], [-4.18, 6.27, 15.62], [-2.09, 4.18, 15.62], [-4.18, 4.18, 17.6], [-2.09, 6.27, 17.74], [-4.18, 4.13, 20.26], [-2.08, 6.26, 20.36], [-4.16, 4.18, 22.34], [-2.07, 4.18, 22.41], [-4.19, 6.25, 22.21], [-2.08, 6.46, 24.4], [-4.01, 4.42, 24.54], [-4.19, 8.37, 6.82], [-2.09, 10.46, 6.94], [-4.18, 8.37, 8.89], [-2.1, 8.36, 8.89], [-4.19, 10.46, 8.89], [-2.09, 10.45, 10.9], [-4.19, 8.37, 11.04], [-2.09, 10.45, 13.5], [-4.18, 8.36, 13.64], [-2.09, 10.45, 15.62], [-4.18, 10.45, 15.62], [-2.09, 8.36, 15.62], [-4.18, 8.36, 17.6], [-2.09, 10.45, 17.74], [-4.18, 8.36, 20.1], [-2.08, 10.46, 20.35], [-4.18, 8.36, 22.23], [-2.07, 8.35, 22.22], [-4.17, 10.46, 22.21], [-2.29, 10.43, 24.32], [-4.18, 8.36, 24.21], [4.17, 8.37, 6.82], [-6.27, 6.28, 6.94], [-0.0, 0.0, 8.89], [-6.28, 4.18, 8.89], [-0.01, 2.09, 8.89], [-6.28, 6.27, 10.9], [-0.01, 0.01, 11.04], [-6.27, 6.27, 13.5], [0.0, 0.0, 13.64], [-6.27, 6.27, 15.62], [0.0, 2.09, 15.62], [-6.27, 4.18, 15.62], [0.0, 0.0, 17.6], [-6.27, 6.27, 17.74], [-0.0, 0.05, 20.26], [-6.28, 6.26, 20.35], [4.16, 8.35, 22.34], [-6.27, 4.18, 22.47], [-0.01, 2.06, 22.38], [-6.07, 6.29, 24.32], [4.01, 8.11, 24.54], [-0.01, 4.19, 6.82], [2.09, 6.28, 6.94], [-0.0, 4.18, 8.89], [2.09, 4.18, 8.89], [-0.01, 6.27, 8.89], [2.09, 6.27, 10.9], [-0.01, 4.19, 11.04], [2.09, 6.27, 13.5], [0.0, 4.18, 13.64], [2.09, 6.27, 15.62], [0.0, 6.27, 15.62], [2.09, 4.18, 15.62], [0.0, 4.18, 17.6], [2.09, 6.27, 17.74], [-0.06, 4.19, 20.27], [2.08, 6.27, 20.36], [0.0, 4.15, 22.36], [2.07, 4.18, 22.22], [-0.0, 6.27, 22.53], [2.08, 6.07, 24.39], [0.24, 3.92, 24.53], [-0.01, 8.37, 6.82], [-2.09, 2.09, 6.94], [-0.0, 8.37, 8.89], [2.09, 8.36, 8.89], [-0.01, 10.46, 8.89], [-2.09, 2.09, 10.9], [-0.01, 8.37, 11.04], [-2.09, 2.09, 13.5], [0.0, 8.36, 13.64], [-2.09, 2.09, 15.62], [0.0, 10.45, 15.62], [2.09, 8.36, 15.62], [0.0, 8.36, 17.6], [-2.09, 2.09, 17.74], [0.06, 8.34, 20.27], [-2.09, 2.09, 20.38], [-0.0, 8.38, 22.36], [2.07, 8.36, 22.41], [-4.17, 2.11, 22.38], [-2.09, 2.08, 24.42], [-0.24, 8.61, 24.53], [0.51, 2.06, 37.99], [3.67, 8.37, 37.98], [-6.28, 4.16, 37.45], [-2.1, 9.92, 36.33], [-4.18, 10.96, 36.33], [-0.0, 1.03, 35.56], [-2.62, 11.49, 34.63], [-5.76, 5.2, 34.63], [3.13, 7.3, 33.77], [-7.32, 4.69, 32.88], [-5.23, 3.64, 32.88], [-3.12, 10.42, 31.98], [0.53, 2.15, 31.14], [3.72, 8.36, 31.12], [-6.28, 4.16, 30.21], [-2.06, 9.72, 29.28], [-4.02, 11.02, 29.27], [0.0, 1.31, 28.68], [-2.21, 11.38, 27.56], [-6.17, 5.31, 27.56], [-4.44, 12.07, 26.54], [2.6, 6.24, 37.99], [1.58, 4.19, 37.98], [-4.19, 8.34, 37.45], [-4.19, 5.73, 36.33], [-6.27, 6.77, 36.33], [2.09, 5.21, 35.56], [-4.71, 7.3, 34.63], [-3.67, 9.38, 34.63], [1.04, 3.12, 33.77], [-5.23, 8.87, 32.88], [-3.14, 7.82, 32.88], [-5.25, 6.27, 31.98], [2.69, 6.26, 31.1], [1.56, 4.23, 31.1], [-4.19, 8.35, 30.22], [-4.35, 5.67, 29.28], [-6.32, 6.97, 29.27], [2.29, 5.36, 28.34], [-4.79, 7.31, 27.51], [-3.58, 9.38, 27.51], [0.39, 3.62, 26.56], [-3.67, 4.15, 37.99], [-0.51, 10.46, 37.98], [-2.1, 2.07, 37.45], [2.08, 7.82, 36.33], [0.0, 8.87, 36.33], [-4.19, 3.12, 35.56], [1.57, 9.4, 34.63], [-1.58, 3.11, 34.63], [-1.05, 9.39, 33.77], [-3.14, 2.6, 32.88], [-1.05, 1.55, 32.88], [1.04, 8.28, 32.0], [-3.73, 4.15, 31.12], [-0.54, 10.36, 31.14], [-2.1, 2.07, 30.41], [2.24, 7.83, 29.35], [0.08, 8.73, 29.36], [-4.19, 2.84, 28.68], [1.79, 9.35, 27.64], [-1.8, 3.16, 27.63], [-0.39, 8.9, 26.56], [-1.58, 8.33, 37.99], [-2.6, 6.28, 37.98], [-0.01, 6.25, 37.45], [-0.01, 3.64, 36.33], [-2.09, 4.68, 36.33], [-2.09, 7.3, 35.56], [-0.52, 5.21, 34.63], [0.51, 7.29, 34.63], [-3.14, 5.21, 33.77], [-1.05, 6.78, 32.88], [1.04, 5.73, 32.88], [-1.05, 4.23, 32.0], [-1.56, 8.28, 31.1], [-2.7, 6.24, 31.1], [-0.0, 6.25, 30.14], [-0.09, 3.78, 29.36], [-2.25, 4.68, 29.35], [-2.3, 7.16, 28.34], [-0.77, 5.4, 27.61], [0.75, 7.1, 27.61], [-3.92, 4.64, 26.54]], "largest_force_eV_per_A": 0.076}, "notes_on_the_results": {"warnings": ["The slab of Ba₂ZrO₄ carries a field, by which its levels are put 0.21 eV lower at the interface than in its middle. The values are less sure for that."]}, "run_times": ["structure search with the learned potential PET-MAD and D3 (189 atoms): 256 s on 16 vCPUs (AMD EPYC).", "r²SCAN+rVV10 potentials and edges of a bulk crystal in our DFT code (7 atoms): 8 s on 16 vCPUs (AMD EPYC).", "HSE06 band edges of a bulk crystal in our DFT code (7 atoms): 9 s on 16 vCPUs (AMD EPYC).", "r²SCAN+rVV10 relaxation of a slab in our DFT code, 3 runs (189 atoms): 3,229 to 6,698 s each on 16 vCPUs (Intel Xeon).", "r²SCAN+rVV10 relaxation of a slab in our DFT code, 2 runs (189 atoms): 2,700 to 2,901 s each on 16 vCPUs (Intel Xeon).", "r²SCAN+rVV10 single point of a slab in our DFT code, 2 runs (189 atoms): 2,291 to 3,017 s each on 60 vCPUs (Intel Xeon).", "r²SCAN+rVV10 relaxation of a slab in our DFT code, 4 runs (84 to 105 atoms): 44 to 348 s each on 16 vCPUs (AMD EPYC, Intel Xeon).", "r²SCAN+rVV10 single point of a slab in our DFT code, 4 runs (84 to 105 atoms): 98 to 181 s each on 16 vCPUs (AMD EPYC, Intel Xeon).", "r²SCAN+rVV10 single point of a slab in our DFT code (189 atoms): 445 s on 60 vCPUs (Intel Xeon)."]}